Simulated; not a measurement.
{"series": "Adsorption of the dimethylaminosilanes on β-Si₃N₄(0001) with 6.0 NH₂ and 6.0 NH per nm², beyond DFT", "what_changes": "the number of amino groups", "about": "These values are gathered from the members' own records, and the series may have further members that aren't given here. A pair of members is compared in the methods that have both. The methods disagree on it if two put it in opposite orders, each by more than any stated margin, and it's otherwise too close to tell if one is within that margin. Signs are counted likewise. A percentage is null where the mean size is within the margin. Agreement between methods doesn't show that they're right.", "quantities": [{"quantity": "adsorption energy, in eV", "methods_and_checks": ["Plane-wave PAW DFT, with one adsorbate in a periodic slab's cell. A learned potential proposed the poses, r²SCAN+rVV10 relaxed the best, and the other functionals took its lowest structure, which they relaxed again on metals and left as it was elsewhere, so another form may be lower in them. Each value is for the lowest structure found in which the adsorbate stays whole, counted from the clean slab and the free adsorbate, and is negative for binding. A member that reacted in every start, or in effect in its lowest structure, is missing. Reactions weren't searched for and no barrier was calculated, so a member with no remark on a lower product may be only metastable too. Members can also differ in their cell, as each one's coverage shows, and unlike surfaces in their slab's thickness and in how fully they're ended. The methods beyond DFT are single points on r²SCAN+rVV10's structures. The RPA takes the whole slab and PBEsol's orbitals, and rSE adds renormalised single excitations. A CCSD(T)-corrected value is RPA+rSE's on the slab, or failing that r²SCAN+rVV10's, plus CCSD(T)'s difference from it on a capped cluster."], "members": [{"member": "SiH4", "note": "0.7 per nm²; no bond to the surface; in r²SCAN+rVV10 its class is unchecked against measurements; in CCSD(T) its class is unchecked against measurements", "CCSD(T)-corrected": -0.2, "RPA+rSE": -0.22, "RPA": -0.13, "r²SCAN+rVV10": -0.23, "rev-vdW-DF2": -0.18, "RPBE-D3": -0.23, "HSE06-D3": -0.29, "ωB97M-V": -0.27}, {"member": "SiH3(NMe2)", "note": "0.7 per nm²; hydrogen-bonded; in r²SCAN+rVV10 its class is unchecked against measurements; in CCSD(T) its class is unchecked against measurements", "CCSD(T)-corrected": -0.35, "RPA+rSE": -0.37, "RPA": -0.28, "r²SCAN+rVV10": -0.4, "rev-vdW-DF2": -0.37, "RPBE-D3": -0.42, "HSE06-D3": -0.45, "ωB97M-V": -0.42}], "agreement": {"margin": 0.05, "all methods": {"on_each_member's_sign": {"agree": 2, "disagree": 0}, "on_each_pair's_order": {"agree": 1, "disagree": 0}}, "RPA+rSE against CCSD(T)-corrected": {"on_each_member's_sign": {"agree": 2, "disagree": 0}, "on_each_pair's_order": {"agree": 1, "disagree": 0}, "mean_difference": -0.02, "mean_absolute_difference_as_percent_of_the_mean_size": 7.3, "mean_absolute_difference_in_changes_between_members_as_percent_of_their_mean_size": 0.0}, "RPA against CCSD(T)-corrected": {"on_each_member's_sign": {"agree": 2, "disagree": 0}, "on_each_pair's_order": {"agree": 1, "disagree": 0}, "mean_difference": 0.07, "mean_absolute_difference_as_percent_of_the_mean_size": 25.5, "mean_absolute_difference_in_changes_between_members_as_percent_of_their_mean_size": 0.0}, "r²SCAN+rVV10 against CCSD(T)-corrected": {"on_each_member's_sign": {"agree": 2, "disagree": 0}, "on_each_pair's_order": {"agree": 1, "disagree": 0}, "mean_difference": -0.04, "mean_absolute_difference_as_percent_of_the_mean_size": 14.5, "mean_absolute_difference_in_changes_between_members_as_percent_of_their_mean_size": 13.3}, "rev-vdW-DF2 against CCSD(T)-corrected": {"on_each_member's_sign": {"agree": 2, "disagree": 0}, "on_each_pair's_order": {"agree": 1, "disagree": 0}, "mean_difference": 0.0, "mean_absolute_difference_as_percent_of_the_mean_size": 7.3, "mean_absolute_difference_in_changes_between_members_as_percent_of_their_mean_size": 26.7}, "RPBE-D3 against CCSD(T)-corrected": {"on_each_member's_sign": {"agree": 2, "disagree": 0}, "on_each_pair's_order": {"agree": 1, "disagree": 0}, "mean_difference": -0.05, "mean_absolute_difference_as_percent_of_the_mean_size": 18.2, "mean_absolute_difference_in_changes_between_members_as_percent_of_their_mean_size": 26.7}, "HSE06-D3 against CCSD(T)-corrected": {"on_each_member's_sign": {"agree": 2, "disagree": 0}, "on_each_pair's_order": {"agree": 1, "disagree": 0}, "mean_difference": -0.095, "mean_absolute_difference_as_percent_of_the_mean_size": 34.5, "mean_absolute_difference_in_changes_between_members_as_percent_of_their_mean_size": 6.7}, "ωB97M-V against CCSD(T)-corrected": {"on_each_member's_sign": {"agree": 2, "disagree": 0}, "on_each_pair's_order": {"agree": 1, "disagree": 0}, "mean_difference": -0.07, "mean_absolute_difference_as_percent_of_the_mean_size": 25.5, "mean_absolute_difference_in_changes_between_members_as_percent_of_their_mean_size": 0.0}}}]}